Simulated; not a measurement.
{"subject": "Segregation of Nb to the Σ5 (310)[001] symmetric tilt boundary of Rh (fcc)", "series": ["Guests at the Σ5 (310)[001] symmetric tilt boundary of Rh (fcc), in which the guest changes", "Nb at the grain boundaries of Rh (fcc), in which the boundary changes", "Nb at the Σ5 (310)[001] symmetric tilt boundary of fcc metals, in which the host changes"], "method": "Plane-wave PAW r²SCAN, at a cutoff of 450 eV, with no spin–orbit coupling, zero-point energy or entropy. The periodic cell has 152 sites and one guest for every 0.91 nm² of the boundary, 9.7 Å from its images. Its size is fixed, and its second boundary, whose atoms are held, is 11.8 Å away. The learned potential PET-MAD proposed forms at the boundary from 21 starts. r²SCAN relaxed 6 of those forms, mostly the likeliest to be lowest. The perfect crystal, in a cell of 108 sites, was searched likewise. The starts had the guest both on sites and in holes, and an atom that it replaces goes to the perfect crystal. A guest beside a vacancy wasn't tried, and a large one may lie lower there. Relaxations ran to 0.015 eV/Å, looser than the program's default, on 4 k-points with a Gaussian smearing of 0.25 eV. Each energy is a single point on 28 k-points, at a smearing of 0.15 eV, with a search for lower electronic states, extrapolated to no smearing. In those the program solves a few k-points and interpolates to the rest, which isn't its default, and the search's trials take a coarser mesh. The other cells' meshes are about as dense. The other methods are such single points on r²SCAN's lowest structures, scaled to their own volume of Rh: PBEsol (360 eV, lengths × 0.9943) and RPBE (360 eV, lengths × 1.0142). Neighbours are an element's atoms up to 1.25 times as far as its nearest. A segregation energy is a form's energy less that of the guest's lowest form in the perfect crystal, so a negative one means that the boundary binds it. Whether the guest would dissolve or precipitate isn't tested.", "known_errors": "In our tests on 14 cases in metals, twice the area moved the lowest segregation energy by 0.04 eV on average (6% of the mean size, and at most 0.20 eV), and the change in the work of separation by 0.05 eV on average (5% of the mean size, and at most 0.39 eV). Harder searches on other potentials found a form over 0.05 eV lower, in the bulk or at the boundary, in none of 40 random cases, and on the faces in 1 of 40.", "lab_check": "This sort missed its lab check, of segregation energies in metals. Differences between guests' enthalpies in one metal were off by 0.43 eV, or 139% of their measured size. The median of three of our higher-energy boundaries stood for a polycrystal. Ours is the lowest site's energy at 0 K, while a measurement is made hot, and averages over many sites.", "clean_boundary": {"method": "r²SCAN", "crystal": "fcc", "sigma": 5, "disorientation_deg": 36.87, "energy_J_m2": 1.458, "excess_volume_A": 0.35, "work_of_separation_J_m2": 4.14, "roomiest_hole_radius_A": 2.08, "roomiest_hole_radius_in_the_bulk_A": 1.9, "repeat_in_coincidence_cells": 1, "found_by": "A search of 3,467 trials on interatomic potentials, ranked by the learned PET-MAD, varied the grains' slide, the boundary's number of atoms and its repeat, at the crystal's composition. r²SCAN relaxed the lowest candidates, and this is the lowest of those that ended soundly, or the simplest that ties with it."}, "in_the_perfect_crystal": [{"form": "in place of Rh", "r²SCAN": {"site_without_the_guest": {"neighbours": "12 Rh at a mean 2.69 Å", "Voronoi_volume_A3": 13.7}, "guest_to_neighbours_A": {"Rh": [2.69, 2.69, 2.69, 2.69, 2.69, 2.69, 2.69, 2.69, 2.69, 2.69, 2.69, 2.69]}, "guest_Voronoi_volume_A3": 13.8, "largest_move_of_the_host_A": 0.03, "guest_Bader_charge_e": 1.52}}], "at_the_boundary": [{"form": "in place of Rh, 3.5 Å from the plane (the tightest site)", "such_places_per_nm2": 8.76, "r²SCAN": {"site_without_the_guest": {"neighbours": "12 Rh at a mean 2.68 Å", "Voronoi_volume_A3": 13.7}, "guest_to_neighbours_A": {"Rh": [2.62, 2.62, 2.67, 2.67, 2.68, 2.71, 2.71, 2.71, 2.72, 2.73, 2.73, 2.76]}, "guest_Voronoi_volume_A3": 13.8, "largest_move_of_the_host_A": 0.07, "guest_Bader_charge_e": 1.53, "segregation_energy_eV": -0.23}}, {"form": "in place of Rh, 2.3 Å from the plane", "such_places_per_nm2": 8.76, "r²SCAN": {"site_without_the_guest": {"neighbours": "11 Rh at a mean 2.67 Å", "Voronoi_volume_A3": 14.2}, "guest_to_neighbours_A": {"Rh": [2.57, 2.57, 2.66, 2.66, 2.69, 2.69, 2.71, 2.76, 2.78, 2.8, 2.8, 3.15]}, "guest_Voronoi_volume_A3": 14.5, "largest_move_of_the_host_A": 0.08, "guest_Bader_charge_e": 1.51, "segregation_energy_eV": -0.14}}, {"form": "in place of Rh, 1.0 Å from the plane (the roomiest site)", "such_places_per_nm2": 8.76, "r²SCAN": {"site_without_the_guest": {"neighbours": "11 Rh at a mean 2.78 Å", "Voronoi_volume_A3": 16.0}, "guest_to_neighbours_A": {"Rh": [2.69, 2.69, 2.7, 2.7, 2.74, 2.81, 2.82, 2.85, 2.85, 2.93, 3.13, 3.37]}, "guest_Voronoi_volume_A3": 16.4, "largest_move_of_the_host_A": 0.08, "guest_Bader_charge_e": 1.51, "segregation_energy_eV": -0.07}}, {"form": "in place of Rh, 2.9 Å from the plane", "such_places_per_nm2": 8.76, "r²SCAN": {"site_without_the_guest": {"neighbours": "12 Rh at a mean 2.69 Å", "Voronoi_volume_A3": 13.8}, "guest_to_neighbours_A": {"Rh": [2.63, 2.65, 2.67, 2.67, 2.7, 2.7, 2.71, 2.72, 2.72, 2.72, 2.72, 2.73]}, "guest_Voronoi_volume_A3": 13.8, "largest_move_of_the_host_A": 0.07, "guest_Bader_charge_e": 1.51, "segregation_energy_eV": 0.04}}, {"form": "in place of Rh, 1.8 Å from the plane", "such_places_per_nm2": 8.76, "r²SCAN": {"site_without_the_guest": {"neighbours": "10 Rh at a mean 2.64 Å", "Voronoi_volume_A3": 14.3}, "guest_to_neighbours_A": {"Rh": [2.43, 2.61, 2.66, 2.66, 2.67, 2.67, 2.7, 2.71, 2.74, 2.74]}, "guest_Voronoi_volume_A3": 14.6, "largest_move_of_the_host_A": 0.09, "guest_Bader_charge_e": 1.49, "segregation_energy_eV": 0.07}}, {"form": "in place of Rh, 0.6 Å from the plane", "such_places_per_nm2": 8.76, "r²SCAN": {"site_without_the_guest": {"neighbours": "9 Rh at a mean 2.63 Å", "Voronoi_volume_A3": 14.4}, "guest_to_neighbours_A": {"Rh": [2.42, 2.6, 2.6, 2.63, 2.68, 2.69, 2.69, 2.71, 2.71]}, "guest_Voronoi_volume_A3": 14.5, "largest_move_of_the_host_A": 0.08, "guest_Bader_charge_e": 1.44, "segregation_energy_eV": 0.25}}], "lowest_form": {"segregation_energy_eV": {"r²SCAN": -0.23, "PBEsol": -0.22, "RPBE": -0.2}, "agreement": "The methods agree on the sign. In r²SCAN, PBEsol and RPBE the boundary binds the guest. They span 0.03 eV, or 13% of the largest."}, "cohesion": {"method": "The cell is parted at the weakest cut that was found for the clean boundary (others may be as weak) by 13 Å of vacuum, with a dipole correction, and relaxed. The change in the work of separation is the guest's energy on the faces less that in its lowest form at the boundary (Rice and Wang's measure), so a positive one strengthens it and a negative one embrittles it. This is ideal brittle parting, with no plasticity, and it matters only as far as the guest gathers there. r²SCAN relaxed 3 of the potential's forms on the faces.", "lab_check": "This sort passed its lab check, of the sign of a guest's effect on cohesion in metals. Most of those measurements are loose, and the size of the change is unchecked.", "with_the_guest_in_its_lowest_form_on_or_just_under_either_face": {"form": "in place of Rh, 2.1 Å beneath the outermost plane of a face", "r²SCAN": {"site_without_the_guest": {"neighbours": "12 Rh at a mean 2.67 Å", "Voronoi_volume_A3": 13.4}, "guest_to_neighbours_A": {"Rh": [2.53, 2.59, 2.59, 2.65, 2.7, 2.7, 2.71, 2.71, 2.72, 2.75, 2.75, 2.76]}, "guest_Voronoi_volume_A3": 13.6, "largest_move_of_the_host_A": 0.12, "guest_Bader_charge_e": 1.55, "change_in_work_function_eV": -0.04, "segregation_energy_eV": -0.37}, "change_in_work_of_separation_eV_per_guest": {"r²SCAN": -0.14, "PBEsol": -0.14, "RPBE": -0.14}, "at_this_coverage": {"r²SCAN": {"J_m2": -0.02, "percent_of_the_clean_work": -0.6}}, "agreement": "The methods agree on the sign. In r²SCAN, PBEsol and RPBE it lowers the work of separation of the boundary. They span 0.00 eV, or 0% of the largest."}, "with_the_guest_left_where_that_cut_finds_it": "That cut misses the guest, which stays 2.8 Å under a face."}, "structure": {"about": "The lowest form at the boundary, relaxed in r²SCAN, in Å, from the guest outwards. The boundary is normal to z.", "cell": [[7.601, 6.009, 0.0], [-7.601, 6.009, 0.0], [0.0, 0.0, 23.541]], "atoms": "Nb 0.00 0.00 0.00; Rh -1.94 0.61 1.65; Rh 1.94 0.61 1.65; Rh 0.00 2.42 1.12; Rh -1.90 -1.80 0.55; Rh 1.90 -1.80 0.54; Rh 0.00 -1.21 2.42; Rh -1.89 1.81 -0.72; Rh 1.89 1.81 -0.72; Rh 0.00 -2.40 -1.29; Rh -1.90 -0.61 -1.87; Rh 1.90 -0.61 -1.87; Rh 0.00 1.19 -2.49; Rh 0.00 -3.60 1.13; Rh -3.79 0.01 -0.09; Rh 3.80 0.01 -0.09; Rh 0.00 3.60 -1.29; Rh 0.00 -1.21 -3.69; Rh -1.90 -0.10 4.00; Rh 1.90 -0.10 4.00; Rh -1.89 2.94 2.82; Rh 1.89 2.94 2.82; Rh -1.91 -3.10 2.81; Rh 1.91 -3.10 2.81; Rh -3.78 2.40 1.13; Rh 3.78 2.40 1.13; Rh -1.90 4.20 0.54; Rh 1.90 4.20 0.54; Rh -3.78 -2.39 -1.30; Rh 3.78 -2.39 -1.30; Rh -3.80 -1.20 2.41; Rh -1.90 -4.20 -0.72; Rh 1.90 -4.20 -0.72; Rh 3.81 -1.20 2.41; Rh -3.80 1.20 -2.49; Rh 3.80 1.20 -2.49; Rh -1.90 0.59 -4.27; Rh 1.90 0.59 -4.27; Rh -1.90 -3.00 -3.11; Rh 1.90 -3.00 -3.11; Rh -1.90 3.01 -3.11; Rh 1.90 3.01 -3.11; Rh 0.00 1.81 4.39; Rh 0.00 -4.83 -2.50; Rh -3.81 -1.21 -3.71; Rh 3.82 -1.21 -3.71; Rh 0.00 4.88 2.45; Rh 0.00 2.41 -4.92; Rh 0.00 -0.60 5.67; Rh -5.69 0.60 1.62; Rh 5.70 0.60 1.62; Rh 0.00 -6.00 -0.09; Rh 1.90 -2.41 5.16; Rh -1.90 -2.41 5.16; Rh -5.69 -0.61 -1.87; Rh 5.70 -0.61 -1.87; Rh 0.00 4.79 -3.69; Rh 0.00 -4.19 4.38; Rh 3.79 1.81 4.39; Rh -3.79 1.81 4.39; Rh 0.00 -3.62 -4.89; Rh 0.00 -0.01 -6.11; Rh -1.90 -1.80 -5.52; Rh 1.91 -1.80 -5.52; Rh 1.90 3.61 5.17; Rh -1.90 3.61 5.17; Rh -3.80 2.39 -4.89; Rh 3.80 2.39 -4.89; Rh 1.90 1.20 6.25; Rh -1.90 1.20 6.25; Rh -3.80 -0.60 5.67; Rh 3.80 -0.60 5.67; Rh -5.69 -0.08 3.98; Rh 5.69 -0.08 3.98; Rh -1.90 1.80 -6.61; Rh 1.90 1.80 -6.61; Rh -5.70 0.59 -4.27; Rh 5.70 0.59 -4.27; Rh -3.80 0.00 -6.12; Rh -1.90 4.21 -5.52; Rh 1.91 4.21 -5.52; Rh 3.80 0.00 -6.12; Rh 0.00 -3.00 6.88; Rh 0.00 3.01 6.88; Rh 0.00 -2.42 -7.39; Rh 0.00 5.41 5.66; Rh -1.90 -1.19 7.51; Rh 1.90 -1.19 7.51; Rh -1.90 -0.51 -7.79; Rh 1.90 -0.51 -7.79; Rh -1.90 -4.21 -6.61; Rh 1.90 -4.21 -6.61; Rh 0.00 0.61 8.09; Rh 0.00 3.59 -7.39; Rh -3.80 -3.00 6.88; Rh 3.80 -3.00 6.88; Rh 5.70 1.20 6.25; Rh -5.70 1.20 6.25; Rh 0.00 6.00 -6.11; Rh -3.80 -2.42 -7.39; Rh 3.80 -2.42 -7.39; Rh -3.80 0.60 8.08; Rh 3.80 0.60 8.08; Rh 1.90 2.40 8.66; Rh -1.90 2.40 8.66; Rh 0.00 0.59 -9.37; Rh 0.00 -1.80 9.28; Rh -1.90 2.49 -8.96; Rh 1.90 2.49 -8.96; Rh -5.70 -1.19 7.51; Rh 5.70 -1.19 7.51; Rh -1.90 -3.61 8.66; Rh 1.90 -3.61 8.66; Rh -5.70 -0.51 -7.79; Rh 5.70 -0.51 -7.79; Rh 0.00 -5.40 8.08; Rh -1.90 -3.52 -8.96; Rh 1.90 -3.52 -8.96; Rh -1.90 0.01 9.90; Rh 1.90 0.01 9.90; Rh -3.80 0.58 -9.37; Rh 3.80 0.59 -9.37; Rh -3.80 -1.80 9.28; Rh 0.00 4.21 9.28; Rh 3.80 -1.80 9.28; Rh -1.90 -1.20 -10.15; Rh 1.90 -1.20 -10.15; Rh 0.00 1.80 10.48; Rh 0.00 -5.42 -9.37; Rh 0.00 3.00 -10.64; Rh 0.00 -3.01 -10.64; Rh -3.80 1.80 10.48; Rh 3.80 1.80 10.48; Rh 0.00 -4.21 10.48; Rh -5.70 0.01 9.90; Rh 5.70 0.01 9.90; Rh -1.90 1.20 -11.23; Rh 1.90 1.20 -11.23; Rh -1.90 -2.42 11.05; Rh 1.90 -2.42 11.05; Rh -3.80 3.00 -10.64; Rh 3.80 3.00 -10.64; Rh -5.70 -1.20 -10.15; Rh 0.00 -0.61 11.68; Rh 5.70 -1.20 -10.15; Rh -1.90 3.59 11.06; Rh 1.90 3.59 11.06; Rh -3.80 -0.61 11.68; Rh 3.80 -0.61 11.68; Rh -5.70 1.20 -11.23; Rh 5.70 1.20 -11.23; Rh 0.00 5.40 11.68"}, "run_times": ["relaxations with the learned potential PET-MAD, which propose the guest's sites, 3 runs (108 to 152 atoms): 79 to 181 s each on 16 vCPUs (AMD EPYC, Intel Xeon).", "r²SCAN relaxation, 12 runs (108 to 152 atoms): 100 to 666 s each on 8 vCPUs (AMD EPYC, AMD EPYC 9755, Intel Xeon).", "r²SCAN single point, with a search for lower electronic states, in the DFT code, 2 runs (108 to 152 atoms): 33 to 50 s each on one H200.", "r²SCAN single point, with a search for lower electronic states, in the DFT code, 9 runs (108 to 152 atoms): 398 to 15,350 s each on 16 vCPUs (AMD EPYC, Intel Xeon).", "PBEsol stresses of the perfect crystal, for its lattice, in the DFT code (1 atoms): 6 s on 16 vCPUs (AMD EPYC).", "PBEsol single point, with a search for lower electronic states, in the DFT code, 2 runs (108 atoms): 144 to 368 s each on 8 vCPUs (AMD EPYC, Intel Xeon).", "RPBE stresses of the perfect crystal, for its lattice, in the DFT code (1 atoms): 5 s on 16 vCPUs (AMD EPYC).", "RPBE single point, with a search for lower electronic states, in the DFT code, 2 runs (108 atoms): 247 to 354 s each on 8 vCPUs (AMD EPYC).", "PBEsol single point, with a search for lower electronic states, in the DFT code, 3 runs (152 atoms): 404 to 1,041 s each on 16 vCPUs (AMD EPYC, Intel Xeon, Intel Xeon 6975P-C).", "RPBE single point, with a search for lower electronic states, in the DFT code, 3 runs (152 atoms): 365 to 956 s each on 16 vCPUs (AMD EPYC, Intel Xeon, Intel Xeon 6975P-C).", "r²SCAN relaxation, 5 runs (152 atoms): 291 to 840 s each on 16 vCPUs (AMD EPYC, Intel Xeon).", "r²SCAN single point, with a search for lower electronic states, in the DFT code, in which at least one calculation stopped for want of memory (152 atoms): 11,386 s on 16 vCPUs (Intel Xeon).", "r²SCAN single point, with a search for lower electronic states, in the DFT code (152 atoms): 183 s on one H100.", "PBEsol single point, with a search for lower electronic states, in the DFT code (152 atoms): 35 s on one H100.", "PBEsol single point, with a search for lower electronic states, in the DFT code (152 atoms): 39 s on one H200.", "RPBE single point, with a search for lower electronic states, in the DFT code (152 atoms): 1,021 s on 32 vCPUs (Intel Xeon 6975P-C).", "RPBE single point, with a search for lower electronic states, in the DFT code (152 atoms): 33 s on one H200."]}